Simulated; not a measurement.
{"material": "Fd-3m ScNi₂(110) on P4₂/nmc Zn₃P₂(100)", "family": "metals on semiconductors and insulators", "design": {"substrate": "Zn3P2", "film": "ScNi2", "fit": 1}, "method": "One abrupt interface between two stoichiometric slabs in vacuum, at 0 K, with the film strained to the substrate. Indices are on the axes of each space group's standard setting. Each crystal was relaxed beforehand in r²SCAN+rVV10 in VASP. The learned potential PET-MAD ranked its faces and endings, and with D3 chose the arrangement, and but for magnetic metals and some other magnets set the film's thinning and inner displacements and each slab's far face, which DFT holds as they are. r²SCAN+rVV10 in our DFT code (PAW, 480 eV, dipole correction) relaxed up to 6 Å on each side of the interface, and the same atoms of each slab alone, for up to three pairs of endings. The values are those of the pair with the highest work of separation less the cost of its two cuts, which is the potential's less what the bare slabs gain in DFT. Band edges are those of the unstrained bulk crystals in HSE06, plus any spin–orbit shift from r²SCAN in VASP, lined up by the atoms' potentials in each slab's middle, and followed to the interface along any field there.", "check_against_measurements": {"summary": "The barriers were compared with published measurements on 249 pairs, whatever face was measured and with a pair's two barriers related by its measured gap, and were 0.45 eV off for electrons and 0.53 for holes (root mean square), with the largest misses on wide gaps. Their differences between two substrates under one metal beat predicting none, though for electrons only narrowly without the gaps of over 5 eV, but those between two metals on one substrate didn't: they were 0.44 eV off against 0.38, though 70% of those measured at 0.2 eV or more had the right sign. The works were compared with those of 62 pairs, mostly from liquid drops on ceramics or glass and then raised by 28% (the median by which the solid metals' calculated surface energies exceed their liquids' measured surface tensions), and were 0.76 J/m² too high on average, most of all on nitrides, SiC and diamond, and their differences were worse than predicting none (1.04 against 0.54 J/m²). The dipole is unchecked. Where two metals' barriers were calculated to differ by 0.65 eV or more, the measured difference was typically a third of that, so a ranking of metals is the calculation's, and may not hold in real contacts. The 25 electron barriers that were calculated at 0.6 eV or less, with 1.5 eV or more for holes, were 0.5 eV too low on average. About a fifth of the library was added after this comparison: most of its magnets, ordered alloys and semimetals, every crystal of over 24 atoms, and those with Pr, Nd or a noble gas. Eleven electron barriers with those metals, seven of them Cr's, were then 0.77 eV off, or 0.43 without Cr on BN, which was 2.2 eV too low. Three more were stopped unfinished.", "properties": {"electron barrier": {"bar": "missed, with an error in a change of substrate of 0.63 eV, against a bar of 0.40 and 1.31 for predicting no change", "least_change_taken_as_resolved": "0.65 eV"}, "hole barrier": {"bar": "missed, with an error in a change of substrate of 0.80 eV, against a bar of 0.40 and 1.71 for predicting no change", "least_change_taken_as_resolved": "0.8 eV"}}, "failed": {"a barrier's change between two metals on one substrate": "an error of 0.44 eV, against a bar of 0.40 and 0.38 for predicting no change", "work of separation": "an error in a change of 1.04 J/m², against a bar of 0.45 and 0.54 for predicting no change"}}, "known_limit": "Against measurements of liquid metals on crystals with a gap, this method's works of separation did worse than predicting no change. They are those of ideal, clean faces, and can be many times the measured ones, above all on diamond, SiC and nitrides.", "warnings": ["Only those faces of Zn₃P₂ that have small cells were tried, so it may have one of lower energy.", "Nothing tests how far the two crystals would react in time, or whether this interface could be grown. Other faces, endings or oxygen contents can give very different values."], "caution": "Some of these results are doubtful; see the notes after them.", "substrate": {"formula": "Zn3P2", "space_group": "P4_2/nmc", "lattice_lengths_A": [7.996, 7.996, 11.306], "face": "(100)", "cells_in_the_ending": 1, "outer_planes_before_relaxing": "Zn₆P₄, Zn₄P₄ at 1.9 Å, Zn₂ at 2.3 Å", "on_the_relaxed_bare_face": "each element's outermost atom lies at a depth of 0.0 Å for P and 0.6 Å for Zn", "hse06_gap_eV": 1.17, "r2scan_rvv10_gap_without_spin_orbit_coupling_eV": 0.67, "spin_orbit_coupling_included": true, "bare_ionisation_energy_eV": 5.14, "bare_electron_affinity_eV": 3.97}, "film": {"formula": "ScNi2", "space_group": "Fd-3m", "lattice_lengths_A": [6.838, 6.838, 6.838], "face": "(110)", "cells_in_the_ending": 1, "outer_planes_before_relaxing": "Ni₂, Sc₂Ni₂ at 1.2 Å, Ni₂ at 2.4 Å", "on_the_relaxed_bare_face": "each element's outermost atom lies at a depth of 0.0 Å for Ni and 1.0 Å for Sc", "note": "The lattice lengths are the unstrained crystal's, and the bare levels the strained film's.", "bare_work_function_eV": 4.31}, "fit": "3 cells of ScNi₂(110) on 1 of Zn₃P₂(100), with [1-1-2] along [010], in 90.4 Å² and 210 atoms; the film is strained by −4.5% and −4.5% in the plane and +4.1% along its normal", "values": {"electron_barrier_eV": 0.96, "hole_barrier_eV": 0.21, "work_of_separation_J_per_m2": 3.13, "shortest_distance_across_A": 2.2, "interface_dipole_eV": -0.62}, "standard_errors": {"electron_barrier_eV": 0.21, "hole_barrier_eV": 0.21, "interface_dipole_eV": 0.2}, "definitions": {"electron_barrier_eV": "The substrate's conduction edge less the Fermi level.", "hole_barrier_eV": "The Fermi level less the substrate's valence edge.", "work_of_separation_J_per_m2": "The energy to part the interface into two relaxed slabs, with the film still strained.", "shortest_distance_across_A": "The shortest distance between an atom of the substrate and one of the film.", "interface_dipole_eV": "How far joining raises the film's levels against the substrate's, from where a common vacuum level puts them.", "standard_errors": "Rough allowances for tied endings, a field in a slab, charge in r²SCAN's bands or a semimetal's gap on the k-mesh. They aren't statistical, and leave out the method's own error."}, "search": ["the learned potential PET-MAD, with D3's dispersion, relaxed 96 placings of 9 pairs of endings, and has a work of separation of 3.39 J/m² for this one", "Zn₃P₂ ends, before relaxing and in one cell of its face, in Zn₆P₄, Zn₄P₄ at 1.9 Å, Zn₂ at 2.3 Å", "ScNi₂ ends, before relaxing and in one cell of its face, in Ni₂, Sc₂Ni₂ at 1.2 Å, Ni₂ at 2.4 Å"], "other_endings": ["in the same DFT with Zn₃P₂ ending in Zn₄P₄, Zn₂ at 0.5 Å, Zn₆P₄ at 2.3 Å, which ranks 0.01 J/m² behind: electron barrier 0.81 eV, hole barrier 0.36 eV, dipole −0.53 eV and work of separation 3.12 J/m², with a bare ionisation energy of 5.20 eV for Zn₃P₂ and Ni–P nearest across (its joined cell's furthest atom, of Zn, moved 1.56 Å; less sure, for a rearranged joined cell)", "in the same DFT with Zn₃P₂ ending in Zn₄P₄, Zn₂ at 0.5 Å, Zn₆P₄ at 2.3 Å and ScNi₂ ending in Sc₂Ni₂, Ni₂ at 1.2 Å, Sc₂Ni₂ at 2.4 Å, which ranks 0.32 J/m² behind: electron barrier 0.67 eV, hole barrier 0.50 eV, dipole −1.14 eV and work of separation 2.81 J/m², with a bare ionisation energy of 5.20 eV for Zn₃P₂, a bare work function of 3.55 eV for ScNi₂ and Ni–P nearest across (its joined cell's furthest atom, of Sc, moved 1.99 Å; less sure, for a rearranged joined cell and the start of a reaction or of mixing)", "another pair of endings ties with the first, in this ranking or in the potential's alone, so its values could have come first"], "bonding": "shortest distance across 2.20 Å (Ni–P, the film's atom first); contacts within 1.17 times their covalent radii and 0.7 Å of both atoms' shortest: Ni–P 13.3 per nm² at 2.20–2.40 Å, Ni–Zn 24.3 per nm² at 2.37–2.85 Å, Sc–P 5.5 per nm² at 2.73–2.77 Å, Sc–Zn 8.8 per nm² at 2.75–3.05 Å", "structure": {"cell_A": [[7.996, 0.0, 0.0], [0.0, 11.306, 0.0], [0.0, 0.0, 48.0]], "symbols": "Zn Zn P P Zn Zn P P Zn Zn Zn Zn Zn Zn Zn Zn P P P P Zn Zn P P Zn Zn P P Zn Zn Zn Zn Zn Zn Zn Zn P P P P Zn Zn P P Zn Zn P P Zn Zn Zn Zn Zn Zn Zn Zn P P P P Zn Zn P P Zn Zn P P Zn Zn Zn Zn Zn Zn Zn Zn P P P P Zn Zn P P Zn Zn P P Zn Zn Zn Zn Zn Zn Zn Zn P P P P Zn Zn P P Zn Zn P P Zn Zn Zn Zn Zn Zn Zn Zn P P P P Sc Sc Ni Ni Ni Ni Sc Sc Ni Ni Ni Ni Sc Sc Ni Ni Ni Ni Sc Sc Ni Ni Ni Ni Sc Sc Ni Ni Ni Ni Sc Sc Ni Ni Ni Ni Sc Sc Ni Ni Ni Ni Sc Sc Ni Ni Ni Ni Sc Sc Ni Ni Ni Ni Sc Sc Ni Ni Ni Ni Sc Sc Ni Ni Ni Ni Sc Sc Ni Ni Ni Ni Sc Sc Ni Ni Ni Ni Sc Sc Ni Ni Ni Ni Sc Sc Ni Ni Ni Ni", "substrate_atoms": 120, "positions_from_the_learned_potential_A": [[0.0, 10.64, 7.15], [4.0, 9.87, 7.1], [1.84, 5.68, 6.72], [6.17, 5.69, 6.72], [0.0, 4.2, 6.88], [4.0, 1.47, 7.1], [2.18, 11.28, 6.82], [5.83, 11.28, 6.82], [0.01, 6.94, 7.39], [4.0, 6.36, 7.12], [1.82, 1.32, 8.86], [6.19, 1.32, 8.86], [5.89, 9.66, 8.96], [2.13, 9.66, 8.97], [5.78, 4.59, 8.75], [2.23, 4.6, 8.75], [4.0, 3.0, 8.81], [4.01, 8.23, 8.78], [0.01, 8.71, 8.84], [0.0, 2.76, 8.7], [4.0, 6.71, 10.6], [0.0, 7.06, 10.62], [2.07, 0.02, 10.82], [5.94, 0.01, 10.82], [4.01, 1.71, 10.77], [0.01, 3.9, 10.76], [1.91, 5.64, 10.88], [6.09, 5.64, 10.88], [4.01, 10.01, 11.14], [0.01, 10.12, 11.07], [2.26, 4.35, 12.82], [5.74, 4.35, 12.82], [6.02, 7.31, 12.82], [1.97, 7.31, 12.82], [6.26, 1.21, 12.82], [1.74, 1.21, 12.82], [0.0, 2.79, 12.82], [0.0, 8.52, 12.82], [4.0, 8.43, 12.82], [4.0, 2.77, 12.82], [0.0, 10.1, 14.56], [4.0, 10.0, 14.56], [1.97, 5.65, 14.79], [6.03, 5.65, 14.79], [0.0, 4.0, 14.8], [4.0, 1.66, 14.85], [2.03, 0.0, 14.85], [5.97, 0.0, 14.85], [0.0, 6.96, 15.08], [4.0, 6.86, 15.08], [1.74, 1.31, 16.82], [6.26, 1.31, 16.82], [5.97, 9.65, 16.82], [2.02, 9.65, 16.82], [5.74, 4.45, 16.82], [2.26, 4.45, 16.82], [4.0, 2.86, 16.82], [4.0, 8.44, 16.82], [0.0, 8.53, 16.82], [0.0, 2.88, 16.82], [4.0, 6.86, 18.56], [0.0, 6.96, 18.56], [2.03, 0.0, 18.79], [5.97, 0.0, 18.79], [4.0, 1.66, 18.79], [0.0, 4.0, 18.85], [1.97, 5.65, 18.85], [6.03, 5.65, 18.85], [4.0, 10.0, 19.08], [0.0, 10.1, 19.08], [2.26, 4.35, 20.82], [5.74, 4.35, 20.82], [6.02, 7.31, 20.82], [1.97, 7.31, 20.82], [6.26, 1.21, 20.82], [1.74, 1.21, 20.82], [0.0, 2.79, 20.82], [0.0, 8.52, 20.82], [4.0, 8.43, 20.82], [4.0, 2.77, 20.82], [0.0, 10.1, 22.56], [4.0, 10.0, 22.56], [1.97, 5.65, 22.79], [6.03, 5.65, 22.79], [0.0, 4.0, 22.79], [4.0, 1.66, 22.84], [2.03, 0.0, 22.85], [5.97, 0.0, 22.85], [0.0, 6.96, 23.08], [4.0, 6.86, 23.08], [1.74, 1.41, 24.69], [6.29, 1.33, 24.76], [5.96, 9.61, 25.06], [1.99, 9.57, 24.96], [5.81, 4.34, 24.72], [2.26, 4.52, 24.85], [3.95, 2.9, 24.82], [3.99, 8.47, 24.75], [7.96, 8.56, 24.72], [7.98, 2.95, 24.95], [3.99, 6.77, 26.31], [0.06, 7.21, 26.59], [1.99, 0.0, 26.6], [5.91, 0.03, 26.73], [4.04, 1.69, 26.77], [0.07, 4.08, 27.03], [1.93, 5.78, 26.83], [6.04, 5.69, 26.64], [3.92, 10.19, 27.53], [0.02, 10.82, 27.81], [2.4, 5.08, 29.03], [5.18, 4.71, 28.61], [6.38, 6.94, 28.65], [2.49, 7.67, 29.07], [5.9, 0.53, 29.08], [2.28, 0.72, 28.77], [7.91, 3.59, 29.37], [0.24, 8.52, 28.84], [4.64, 8.75, 29.33], [3.88, 2.72, 28.9], [1.29, 8.74, 41.28], [1.03, 0.45, 41.28], [7.82, 2.7, 41.12], [6.49, 0.82, 41.12], [3.09, 10.3, 40.12], [7.23, 10.2, 40.11], [7.85, 1.28, 38.76], [5.14, 0.37, 38.75], [1.16, 10.25, 38.81], [2.49, 0.83, 38.81], [7.16, 10.24, 37.54], [3.15, 10.25, 37.55], [1.19, 8.82, 36.3], [1.13, 0.38, 36.3], [7.82, 2.71, 36.3], [6.49, 0.82, 36.3], [3.16, 10.26, 35.05], [7.16, 10.25, 35.06], [7.85, 1.28, 33.82], [5.12, 0.38, 33.75], [1.17, 10.26, 33.81], [2.48, 0.85, 33.79], [7.15, 10.22, 32.58], [3.18, 10.29, 32.56], [1.24, 8.81, 31.37], [1.04, 0.44, 31.24], [7.83, 2.67, 31.37], [6.48, 0.8, 31.38], [3.08, 10.19, 30.06], [7.39, 10.17, 30.1], [3.96, 1.2, 41.28], [3.69, 4.22, 41.28], [2.49, 6.47, 41.12], [1.16, 4.59, 41.12], [5.75, 2.76, 40.12], [1.9, 2.66, 40.11], [2.52, 5.05, 38.76], [7.8, 4.14, 38.75], [3.82, 2.71, 38.81], [5.16, 4.59, 38.81], [1.83, 2.71, 37.54], [5.82, 2.71, 37.55], [3.85, 1.28, 36.3], [3.8, 4.14, 36.3], [2.49, 6.48, 36.3], [1.16, 4.59, 36.3], [5.82, 2.7, 35.07], [1.82, 2.72, 35.06], [2.51, 5.04, 33.77], [7.79, 4.14, 33.76], [3.82, 2.72, 33.81], [5.17, 4.59, 33.83], [1.84, 2.74, 32.55], [5.81, 2.71, 32.58], [3.9, 1.18, 31.15], [3.79, 4.15, 31.26], [2.48, 6.44, 31.35], [1.09, 4.62, 31.18], [5.82, 2.78, 30.05], [1.92, 2.73, 30.0], [6.62, 4.97, 41.28], [6.36, 7.99, 41.28], [5.16, 10.24, 41.12], [3.82, 8.36, 41.12], [0.42, 6.53, 40.12], [4.56, 6.43, 40.11], [5.18, 8.82, 38.76], [2.47, 7.91, 38.75], [6.49, 6.48, 38.81], [7.82, 8.36, 38.81], [4.5, 6.48, 37.54], [0.49, 6.48, 37.55], [6.52, 5.05, 36.3], [6.46, 7.91, 36.3], [5.16, 10.25, 36.3], [3.82, 8.36, 36.3], [0.49, 6.47, 35.07], [4.49, 6.47, 35.07], [5.18, 8.82, 33.78], [2.48, 7.89, 33.84], [6.49, 6.48, 33.83], [7.84, 8.35, 33.83], [4.49, 6.46, 32.61], [0.48, 6.46, 32.59], [6.53, 5.07, 31.21], [6.46, 7.96, 31.25], [5.2, 10.19, 31.16], [3.79, 8.35, 31.44], [0.41, 6.64, 30.11], [4.51, 6.52, 30.11]], "relaxed_positions_A": [[0.0, 10.64, 7.15], [4.0, 9.87, 7.1], [1.84, 5.68, 6.72], [6.17, 5.69, 6.72], [0.0, 4.2, 6.88], [4.0, 1.47, 7.1], [2.18, 11.28, 6.82], [5.83, 11.28, 6.82], [0.01, 6.94, 7.39], [4.0, 6.36, 7.12], [1.82, 1.32, 8.86], [6.19, 1.32, 8.86], [5.89, 9.66, 8.96], [2.13, 9.66, 8.97], [5.78, 4.59, 8.75], [2.23, 4.6, 8.75], [4.0, 3.0, 8.81], [4.01, 8.23, 8.78], [0.01, 8.71, 8.84], [0.0, 2.76, 8.7], [4.0, 6.71, 10.6], [0.0, 7.06, 10.62], [2.07, 0.02, 10.82], [5.94, 0.01, 10.82], [4.01, 1.71, 10.77], [0.01, 3.9, 10.76], [1.91, 5.64, 10.88], [6.09, 5.64, 10.88], [4.01, 10.01, 11.14], [0.01, 10.12, 11.07], [2.26, 4.35, 12.82], [5.74, 4.35, 12.82], [6.02, 7.31, 12.82], [1.97, 7.31, 12.82], [6.26, 1.21, 12.82], [1.74, 1.21, 12.82], [0.0, 2.79, 12.82], [0.0, 8.52, 12.82], [4.0, 8.43, 12.82], [4.0, 2.77, 12.82], [0.0, 10.1, 14.56], [4.0, 10.0, 14.56], [1.97, 5.65, 14.79], [6.03, 5.65, 14.79], [0.0, 4.0, 14.8], [4.0, 1.66, 14.85], [2.03, 0.0, 14.85], [5.97, 0.0, 14.85], [0.0, 6.96, 15.08], [4.0, 6.86, 15.08], [1.74, 1.31, 16.82], [6.26, 1.31, 16.82], [5.97, 9.65, 16.82], [2.02, 9.65, 16.82], [5.74, 4.45, 16.82], [2.26, 4.45, 16.82], [4.0, 2.86, 16.82], [4.0, 8.44, 16.82], [0.0, 8.53, 16.82], [0.0, 2.88, 16.82], [4.0, 6.86, 18.56], [0.0, 6.96, 18.56], [2.03, 0.0, 18.79], [5.97, 0.0, 18.79], [4.0, 1.66, 18.79], [0.0, 4.0, 18.85], [1.97, 5.65, 18.85], [6.03, 5.65, 18.85], [4.0, 10.0, 19.08], [0.0, 10.1, 19.08], [2.26, 4.35, 20.82], [5.74, 4.35, 20.82], [6.02, 7.31, 20.82], [1.97, 7.31, 20.82], [6.26, 1.21, 20.82], [1.74, 1.21, 20.82], [0.0, 2.79, 20.82], [0.0, 8.52, 20.82], [4.0, 8.43, 20.82], [4.0, 2.77, 20.82], [0.0, 10.1, 22.56], [4.0, 10.0, 22.56], [1.97, 5.65, 22.79], [6.03, 5.65, 22.79], [0.0, 4.0, 22.79], [4.0, 1.66, 22.84], [2.03, 0.0, 22.85], [5.97, 0.0, 22.85], [0.0, 6.96, 23.08], [4.0, 6.86, 23.08], [1.76, 1.41, 24.69], [6.27, 1.33, 24.77], [5.95, 9.63, 24.98], [1.98, 9.58, 24.89], [5.84, 4.34, 24.72], [2.24, 4.51, 24.85], [3.97, 2.91, 24.82], [3.98, 8.47, 24.77], [7.94, 8.55, 24.73], [7.99, 2.93, 24.96], [3.99, 6.75, 26.29], [0.06, 7.17, 26.57], [1.97, -0.01, 26.6], [5.88, -0.01, 26.74], [4.02, 1.68, 26.77], [0.09, 4.04, 27.05], [1.93, 5.77, 26.86], [6.04, 5.66, 26.69], [3.89, 10.19, 27.58], [-0.01, 10.85, 27.82], [2.43, 5.07, 29.06], [5.18, 4.67, 28.64], [6.4, 6.93, 28.69], [2.49, 7.63, 29.05], [5.8, 0.48, 29.1], [2.25, 0.71, 28.78], [7.91, 3.5, 29.4], [0.24, 8.53, 28.88], [4.63, 8.7, 29.4], [3.89, 2.69, 28.94], [1.3, 8.74, 41.34], [1.04, 0.45, 41.34], [7.83, 2.71, 41.18], [6.49, 0.83, 41.18], [3.09, 10.3, 40.18], [7.24, 10.2, 40.18], [7.85, 1.28, 38.82], [5.14, 0.37, 38.82], [1.17, 10.25, 38.87], [2.5, 0.83, 38.87], [7.17, 10.25, 37.61], [3.16, 10.25, 37.61], [1.2, 8.82, 36.37], [1.14, 0.38, 36.37], [7.83, 2.71, 36.37], [6.5, 0.83, 36.36], [3.17, 10.28, 35.1], [7.18, 10.24, 35.11], [7.87, 1.27, 33.87], [5.13, 0.4, 33.82], [1.17, 10.25, 33.84], [2.49, 0.85, 33.81], [7.14, 10.22, 32.62], [3.2, 10.27, 32.6], [1.27, 8.83, 31.4], [1.02, 0.46, 31.24], [7.82, 2.67, 31.43], [6.48, 0.81, 31.4], [3.12, 10.21, 30.05], [7.39, 10.18, 30.12], [3.97, 1.21, 41.34], [3.7, 4.22, 41.34], [2.5, 6.47, 41.18], [1.16, 4.59, 41.18], [5.76, 2.77, 40.18], [1.91, 2.66, 40.18], [2.52, 5.05, 38.82], [7.81, 4.14, 38.82], [3.83, 2.71, 38.87], [5.16, 4.6, 38.87], [1.84, 2.71, 37.61], [5.83, 2.72, 37.61], [3.86, 1.28, 36.37], [3.8, 4.15, 36.37], [2.5, 6.48, 36.37], [1.17, 4.6, 36.36], [5.82, 2.71, 35.12], [1.83, 2.71, 35.1], [2.51, 5.04, 33.84], [7.79, 4.14, 33.79], [3.83, 2.72, 33.85], [5.17, 4.59, 33.87], [1.84, 2.76, 32.59], [5.82, 2.71, 32.63], [3.88, 1.16, 31.2], [3.78, 4.14, 31.3], [2.48, 6.44, 31.39], [1.09, 4.63, 31.17], [5.83, 2.75, 30.08], [1.93, 2.73, 30.02], [6.63, 4.98, 41.34], [6.37, 7.99, 41.34], [5.17, 10.24, 41.18], [3.83, 8.36, 41.18], [0.43, 6.53, 40.18], [4.57, 6.43, 40.18], [5.19, 8.82, 38.82], [2.48, 7.91, 38.82], [6.5, 6.48, 38.87], [7.83, 8.36, 38.87], [4.5, 6.48, 37.61], [0.5, 6.48, 37.61], [6.53, 5.05, 36.37], [6.47, 7.92, 36.37], [5.17, 10.25, 36.37], [3.83, 8.36, 36.36], [0.49, 6.48, 35.12], [4.51, 6.47, 35.12], [5.19, 8.83, 33.83], [2.49, 7.9, 33.91], [6.49, 6.49, 33.86], [7.85, 8.36, 33.86], [4.49, 6.46, 32.65], [0.5, 6.44, 32.64], [6.54, 5.05, 31.21], [6.47, 7.95, 31.3], [5.23, 10.2, 31.19], [3.81, 8.34, 31.48], [0.41, 6.67, 30.15], [4.5, 6.49, 30.13]], "largest_force_eV_per_A": 0.021}, "notes_on_the_results": {"warnings": ["The Fermi level has reached r²SCAN's own valence band, whose carriers hold it back, so the barriers are less sure. The edges are read just behind the relaxed atoms."]}, "run_times": ["structure search with the learned potential PET-MAD and D3 (210 atoms): 782 s on 16 vCPUs (Intel Xeon).", "r²SCAN+rVV10 potentials and edges of a bulk crystal in our DFT code (40 atoms): 21 s on 16 vCPUs (AMD EPYC).", "HSE06 band edges of a bulk crystal in our DFT code (40 atoms): 12 s on 60 vCPUs (AMD EPYC).", "r²SCAN+rVV10 relaxation of a slab in our DFT code, 7 runs (90 to 210 atoms): 94 to 1,671 s each on 16 vCPUs (AMD EPYC, Intel Xeon).", "r²SCAN+rVV10 single point of a slab in our DFT code, 3 runs (210 atoms): 466 to 697 s each on 60 vCPUs (AMD EPYC, Intel Xeon).", "r²SCAN+rVV10 single point of a slab in our DFT code, 4 runs (90 to 120 atoms): 170 to 352 s each on 16 vCPUs (Intel Xeon)."]}